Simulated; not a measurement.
{"property": "local vibrational modes of a defect", "host": "α-Al₂O₃", "formula": "Al2O3", "defect": "C on a site of Al paired with C on a site of O", "symbol": "C_Al–C_O", "charge": "+3", "space_group_of_the_host": "R-3c", "series": ["Local modes of C on a site of Al paired with another defect, in α-Al₂O₃", "Local modes of C_Al–C_O in α-Al₂O₃, by charge", "Local modes of C_Al–C_O(+3) across hosts"], "method": "Every value is calculated by DFT, and not measured, in the plane-wave PAW program VASP 6.6.1, and is in the meta-GGA r²SCAN unless it's under another method's name. The cell has 80 sites, on the lattice of r²SCAN in our DFT code, with one mean-value k-point, a cutoff of 500 eV and the PAW files Al, C_GW_new and O_GW_new. Its charge has a uniform background, and its forces no correction for that. Each run began with a rough one in PBEsol, from neutral atoms, whose mismatch in charge can set off a BRMIX warning there. The form and spin that it starts from were the lowest at this charge in HSE06, in a search of many sites, shapes and spins in our DFT code, on an earlier build, in which this charge is stable for some Fermi levels. That leaves out states whose carrier spreads into the host's bands. Such a search misses a lower form in about 4% of cases. r²SCAN relaxed that start, and moved each light atom (C#1 and C#2) by ±0.02 Å along three axes. The other force constants began as the perfect supercell's in r²SCAN, with guessed springs for new bonds. Those that a local mode needs were then calculated, by further moves along it, until at least 95% of it lay along calculated moves. That analysis is by our own code. To compare methods, the screened hybrid HSE06 and the GGAs PBEsol and RPBE were each set to relax the defect in that cell, and to move it there along the highest of those modes, up to three (only the highest of a degenerate set), allowing for a small change in their shape. All keep that one lattice. Each method's own would change its values. There is no dispersion term, spin–orbit coupling, temperature or zero-point expansion of the lattice.", "lab_check": "For modes of heavier atoms, r²SCAN passed a check against 45 measured lines in semiconductors, with none in an oxide. It found no mode for one. Its harmonic values of the rest were 2.0% off on average and 9% at worst, and its changes between defects in one host were 8% off, with the right sign in 269 of the 270 that were over 3%. HSE06 was about 2% off, and PBEsol and RPBE 3 to 4% too low. Over both H and heavier atoms, 45 isotope shifts were 4.6% off. Most of the measured lines were read in abstracts, reviews and tables, and no mode in a gap of the host's bands was among them.", "known_error": "In 95 defects in oxides, nitrides and other crystals with wide gaps, a cell of about twice this size changed local modes by 0.5% on average and 2.6% at most, but for one that relaxed otherwise. A 2×2×2 k-mesh changed those of about 120 defects by 0.2% on average and 3% at most. Harder PAW files at 950 eV changed 115 defects' modes by 0.5% on average and 7% at most. Moving every atom changed three defects' by at most 0.2%. A mode near a band's edge can count as local in one cell and not in another, and one can be missed if it's weakly localised, above all in a gap, or if it lies mostly on a displaced neighbour. Under 1,000 cm⁻¹ HSE06's values, which come from its forces, are now and then rough. ", "definitions": "A local mode here lies outside the perfect crystal's phonon bands (over 1% above their top, or in a gap and 2.5% clear of them), and has at least 30% of its kinetic energy on the light atoms and their neighbours. The defect's other atoms may have modes of their own, which are given apart, and only where they were calculated and lie over 2% above the bands. The point group is that of the atoms within about 3 Å of the defect, to 0.05 Å. Modes that it makes degenerate are given as one, at their mean, since the cell's shape and its k-points can split them, and can lower the point group too. Wavenumbers are harmonic unless they're called anharmonic, and are for each element's commonest isotope. Whether a mode shows in infrared absorption or Raman scattering isn't calculated. A light atom's force constants and own wavenumbers are with every other atom held, along its three principal axes, and aren't lines of a spectrum. Its quartiles are those of the wavenumbers among which its kinetic energy along that axis is shared once all atoms move. Inside the host's bands these are rough, since they rest mostly on the perfect crystal's force constants, and are no sharp lines. A small v is a vacancy.", "notes": ["In the search r²SCAN preferred a somewhat different structure, so in r²SCAN this one may be metastable."], "structure_in_r²SCAN": {"shape": "One C lies 0.61 Å from a 6-fold site of Al, with 3 O at 1.38 to 1.52 Å and 1 C at 1.49 Å. One C lies 0.90 Å from a 6-fold site of Al, with 2 O at 1.48 to 1.51 Å, 1 C at 1.49 Å and 1 Al at 2.16 Å. A 4-fold site of O is empty, 2.38 Å from the C and 1.49 Å from the C. Those two atoms are 1.49 Å apart.", "point_group": "C1", "atoms_Å": {"C#1": "0.000 0.000 0.000", "C#2": "-0.657 1.250 -0.476", "O#3": "-0.913 -0.823 0.618", "O#4": "1.217 0.289 0.665", "O#5": "-1.683 0.682 -1.380", "O#6": "0.316 1.814 -1.477", "O#7": "0.458 -0.705 -1.272", "Al#8": "-0.282 3.370 -0.614"}, "largest_force_left_eV/Å": 0.007}, "electrons_in_r²SCAN": {"net_spin_μB": 0, "least_gap_within_one_spin_at_the_k_point_eV": 5.6, "energies_of_other_net_spins_above_it_unrelaxed_eV": {"2 μB": 5.0}}, "top_of_the_host's_phonon_bands_in_r²SCAN": "877 cm⁻¹, from the force constants of a perfect cell of 190 sites. Those lack the long-range field of the longest longitudinal optical waves, which may lie higher, or in a gap. Without that field a gap among the optical bands can also close, and a mode in it then isn't listed.", "local_modes": [{"r²SCAN_wavenumber_cm⁻¹": 1311, "degeneracy": 1, "lies": "50% above the host's phonon bands", "motion": "It's shared by C#1 and C#2.", "shares_of_its_kinetic_energy": {"C#1": 0.66, "C#2": 0.27, "O#3": 0.04}, "moves_for_a_longest_of_1": {"C#1": "0.38 -0.82 0.44", "C#2": "-0.27 0.51 -0.27", "O#3": "0.02 0.17 -0.12", "O#4": "-0.09 0.08 -0.08", "O#5": "0.03 -0.02 0.04", "O#6": "-0.01 -0.01 0.05", "O#7": "-0.03 0.06 -0.03"}, "changes_of_bonds_with_those_moves": {"C#1–O#3": -0.6, "C#1–O#4": -0.46, "C#1–C#2": 1.62, "C#1–O#7": -0.14, "C#2–O#5": -0.2, "C#2–O#6": -0.25, "C#2–Al#8": -0.47}, "direction_of_C#1's_move": "64° from the c axis", "isotopes_in_r²SCAN": [{"change": "¹³C in place of ¹²C at C#1 and C#2", "wavenumber_cm⁻¹": 1264, "shift_cm⁻¹": -47.6}], "by_method_cm⁻¹": {"r²SCAN": 1311, "HSE06": 1336, "PBEsol": 1293, "RPBE": 1293}, "methods'_range_as_%_of_their_mean": 3.3}, {"r²SCAN_wavenumber_cm⁻¹": 1102, "degeneracy": 1, "lies": "26% above the host's phonon bands", "motion": "It mainly stretches O#3–C#1.", "shares_of_its_kinetic_energy": {"C#1": 0.71, "O#3": 0.15, "O#4": 0.02}, "moves_for_a_longest_of_1": {"C#1": "0.91 0.38 -0.14", "C#2": "-0.09 0.12 -0.05", "O#3": "-0.28 -0.23 0.18", "O#4": "-0.14 -0.05 -0.02", "O#5": "-0.05 0.00 -0.03", "O#6": "-0.03 -0.05 0.06", "O#7": "-0.09 -0.07 -0.06"}, "changes_of_bonds_with_those_moves": {"C#1–O#3": 1.3, "C#1–O#4": -0.94, "C#1–C#2": 0.2, "C#1–O#7": -0.16, "C#2–Al#8": -0.12}, "direction_of_C#1's_move": "82° from the c axis", "isotopes_in_r²SCAN": [{"change": "¹³C in place of ¹²C at C#1 and C#2", "wavenumber_cm⁻¹": 1071, "shift_cm⁻¹": -30.9}, {"change": "¹⁸O in place of ¹⁶O at O#3", "wavenumber_cm⁻¹": 1093, "shift_cm⁻¹": -8.7}], "by_method_cm⁻¹": {"r²SCAN": 1102, "HSE06": 1139, "PBEsol": 1098, "RPBE": 1091}, "methods'_range_as_%_of_their_mean": 4.3}, {"r²SCAN_wavenumber_cm⁻¹": 997, "degeneracy": 1, "lies": "14% above the host's phonon bands", "motion": "It's shared by C#1 and C#2.", "shares_of_its_kinetic_energy": {"C#2": 0.32, "C#1": 0.28, "O#4": 0.11, "O#3": 0.09, "O#5": 0.07, "O#7": 0.03}, "moves_for_a_longest_of_1": {"C#1": "-0.38 -0.09 -0.85", "C#2": "-0.35 0.85 -0.39", "O#3": "-0.12 -0.27 0.36", "O#4": "0.35 0.07 0.36", "O#5": "0.23 -0.14 0.28", "O#6": "-0.04 -0.08 0.19", "O#7": "0.17 -0.16 -0.11", "Al#8": "-0.02 -0.07 -0.04"}, "changes_of_bonds_with_those_moves": {"C#1–O#3": 0.48, "C#1–O#4": 1.22, "C#1–C#2": 0.63, "C#1–O#7": -0.42, "C#2–O#5": -0.43, "C#2–O#6": -0.53, "C#2–Al#8": -0.87}, "direction_of_C#2's_move": "67° from the c axis", "isotopes_in_r²SCAN": [{"change": "¹³C in place of ¹²C at C#1 and C#2", "wavenumber_cm⁻¹": 974, "shift_cm⁻¹": -23.0}], "by_method_cm⁻¹": {"r²SCAN": 997, "HSE06": 1024, "PBEsol": 987, "RPBE": 982}, "methods'_range_as_%_of_their_mean": 4.2}, {"r²SCAN_wavenumber_cm⁻¹": 927, "degeneracy": 1, "lies": "6% above the host's phonon bands, but so near them that the longest longitudinal optical waves, which the cell lacks, may reach it", "shares_of_its_kinetic_energy": {"C#2": 0.64, "O#5": 0.15, "O#6": 0.05, "O#7": 0.03, "C#1": 0.02}, "moves_for_a_longest_of_1": {"C#1": "-0.01 -0.14 -0.13", "C#2": "0.13 0.50 0.85", "O#3": "-0.04 0.01 0.04", "O#4": "-0.01 0.09 0.04", "O#5": "-0.21 -0.13 -0.34", "O#6": "0.07 -0.04 -0.22", "O#7": "0.06 -0.12 -0.14", "Al#8": "-0.03 -0.05 0.05"}, "changes_of_bonds_with_those_moves": {"C#1–O#4": 0.13, "C#1–C#2": 0.16, "C#2–O#5": 1.21, "C#2–O#6": 0.47, "C#2–Al#8": -0.52}, "direction_of_C#2's_move": "31° from the c axis", "isotopes_in_r²SCAN": [{"change": "¹³C in place of ¹²C at C#1 and C#2", "wavenumber_cm⁻¹": 904, "shift_cm⁻¹": -22.8}, {"change": "¹⁸O in place of ¹⁶O at O#5", "wavenumber_cm⁻¹": 919, "shift_cm⁻¹": -7.3}]}], "light_atoms_in_r²SCAN": [{"atom": "C#1", "neighbours_Å": {"O#3": 1.376, "O#4": 1.417, "C#2": 1.49, "O#7": 1.525}, "principal_axes": [{"axis": "-0.41 0.77 -0.49", "force_constant_eV/Å²": 57.2, "own_wavenumber_cm⁻¹": 1139, "quartiles_cm⁻¹": [840, 1310, 1310]}, {"axis": "0.90 0.42 -0.09", "force_constant_eV/Å²": 42.7, "own_wavenumber_cm⁻¹": 984, "quartiles_cm⁻¹": [850, 1100, 1100]}, {"axis": "-0.14 0.48 0.87", "force_constant_eV/Å²": 23.6, "own_wavenumber_cm⁻¹": 732, "quartiles_cm⁻¹": [480, 750, 860]}]}, {"atom": "C#2", "neighbours_Å": {"O#5": 1.48, "C#1": 1.49, "O#6": 1.506, "Al#8": 2.158}, "principal_axes": [{"axis": "-0.39 0.84 -0.36", "force_constant_eV/Å²": 42.9, "own_wavenumber_cm⁻¹": 986, "quartiles_cm⁻¹": [810, 1000, 1310]}, {"axis": "-0.17 -0.46 -0.87", "force_constant_eV/Å²": 29.6, "own_wavenumber_cm⁻¹": 819, "quartiles_cm⁻¹": [700, 930, 930]}, {"axis": "0.90 0.28 -0.32", "force_constant_eV/Å²": 20.4, "own_wavenumber_cm⁻¹": 681, "quartiles_cm⁻¹": [460, 720, 830]}]}], "bonds_by_method_Å": {"mean from C#1 to O#3 and O#4": {"r²SCAN": 1.397, "HSE06": 1.394, "PBEsol": 1.396, "RPBE": 1.399}, "mean from C#2 to O#5 and O#6": {"r²SCAN": 1.493, "HSE06": 1.475, "PBEsol": 1.481, "RPBE": 1.497}}, "host_crystal": {"primitive_cell_Å": ["-4.7596 0.0000 0.0000", "2.3798 -4.1219 0.0000", "-2.3798 1.3740 4.3321"], "supercell_matrices": {"80 sites": [[-2, -2, 0], [-2, 0, 0], [0, 0, -2]]}}, "run_times": ["r²SCAN relaxation, force constants and local modes, in VASP, in the small cell (80 atoms): 2,863 s on 16 vCPUs (AMD EPYC).", "HSE06 relaxation and displacements, in VASP, in the small cell (80 atoms): 5,257 s on 16 vCPUs (Intel Xeon).", "PBEsol relaxation and displacements, in VASP, in the small cell (80 atoms): 334 s on 16 vCPUs (AMD EPYC).", "RPBE relaxation and displacements, in VASP, in the small cell (80 atoms): 545 s on 16 vCPUs (AMD EPYC).", "r²SCAN single point at another spin, in VASP, in the small cell (80 atoms): 141 s on 16 vCPUs (AMD EPYC)."]}